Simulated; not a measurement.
{"series": "The 180° wall on (010), with the tetragonal pattern kept and the polar layers in register, moving so that each oxygen stays within its own tetrahedron of cations, with Ce in place of a cation, neutral, at (0, 0, 0) of the non-polar parent's cell, in a supercell of 216 sites", "what_changes": "the crystal", "about": "These values are gathered from the members' own records, and the series may have further members that aren't given here. A pair of members is compared in the methods that have both. The methods disagree on it if two put it in opposite orders, each by more than any stated margin, and it's otherwise too close to tell if one is within that margin. Signs are counted likewise. A percentage is null where the mean size is within the margin. Agreement between methods doesn't show that they're right.", "quantities": [{"quantity": "the defect's binding energy to the wall, in eV", "methods_and_checks": ["Plane-wave PAW DFT at 0 K in the DFT code. The structures are r²SCAN+rVV10's, and the other methods are single points on those, scaled to their own lattices. No measured binding energy was found. In cells of 1.5 to 2.25 times the area, those of 54 cases in wurtzites changed on average by 7% of their mean size (one more took another form), three in PbTiO₃ by 27% and nine in HfO₂ by 23%."], "members": [{"member": "HfO₂", "r²SCAN+rVV10": 0.267, "r²SCAN": 0.246, "PBEsol": 0.252, "LDA": 0.292, "HSE06": 0.227}, {"member": "Hf₀.₅Zr₀.₅O₂ (ordered, in planes that alternate along c)", "note": "At 1 of its places the flat wall was no minimum, and all or part of it moved with no barrier.", "r²SCAN+rVV10": 0.248, "r²SCAN": 0.226, "PBEsol": 0.266, "LDA": 0.395, "HSE06": 0.219}], "agreement": {"margin": 0.02, "all methods": {"on_each_member's_sign": {"agree": 2, "disagree": 0}, "on_each_pair's_order": {"agree": 0, "disagree": 0, "too_close_to_tell": 1}}, "r²SCAN against r²SCAN+rVV10": {"on_each_member's_sign": {"agree": 2, "disagree": 0}, "on_each_pair's_order": {"agree": 0, "disagree": 0, "too_close_to_tell": 1}, "mean_difference": -0.0215, "mean_absolute_difference_as_percent_of_the_mean_size": 8.3, "mean_absolute_difference_in_changes_between_members_as_percent_of_their_mean_size": null}, "PBEsol against r²SCAN+rVV10": {"on_each_member's_sign": {"agree": 2, "disagree": 0}, "on_each_pair's_order": {"agree": 0, "disagree": 0, "too_close_to_tell": 1}, "mean_difference": 0.0015, "mean_absolute_difference_as_percent_of_the_mean_size": 6.4, "mean_absolute_difference_in_changes_between_members_as_percent_of_their_mean_size": null}, "LDA against r²SCAN+rVV10": {"on_each_member's_sign": {"agree": 2, "disagree": 0}, "on_each_pair's_order": {"agree": 0, "disagree": 0, "too_close_to_tell": 1}, "mean_difference": 0.086, "mean_absolute_difference_as_percent_of_the_mean_size": 33.4, "mean_absolute_difference_in_changes_between_members_as_percent_of_their_mean_size": null}, "HSE06 against r²SCAN+rVV10": {"on_each_member's_sign": {"agree": 2, "disagree": 0}, "on_each_pair's_order": {"agree": 0, "disagree": 0, "too_close_to_tell": 1}, "mean_difference": -0.0345, "mean_absolute_difference_as_percent_of_the_mean_size": 13.4, "mean_absolute_difference_in_changes_between_members_as_percent_of_their_mean_size": null}}}, {"quantity": "the highest climb to pass the defect, in the harder direction, less the clean wall's barrier, in eV", "methods_and_checks": ["Plane-wave PAW DFT at 0 K in the DFT code. The structures are r²SCAN+rVV10's, and the other methods are single points on those, scaled to their own lattices. These barriers are for a periodic cell, and none has been checked against a measurement. In AlN eight defects' effects on one changed by 100% of their mean size, on average, in a cell of twice the area."], "members": [{"member": "HfO₂", "note": "The LDA's value may leave out a well halfway through the step.", "r²SCAN+rVV10": 0.297, "r²SCAN": 0.27, "PBEsol": 0.275, "LDA": 0.32, "HSE06": 0.24}, {"member": "Hf₀.₅Zr₀.₅O₂ (ordered, in planes that alternate along c)", "note": "At 1 of its places the flat wall was no minimum, and all or part of it moved with no barrier. The LDA's value may leave out a well halfway through the step.", "r²SCAN+rVV10": 0.275, "r²SCAN": 0.247, "PBEsol": 0.287, "LDA": 0.418, "HSE06": 0.229}], "agreement": {"margin": 0.02, "all methods": {"on_each_member's_sign": {"agree": 2, "disagree": 0}, "on_each_pair's_order": {"agree": 0, "disagree": 1}}, "r²SCAN against r²SCAN+rVV10": {"on_each_member's_sign": {"agree": 2, "disagree": 0}, "on_each_pair's_order": {"agree": 1, "disagree": 0}, "mean_difference": -0.0275, "mean_absolute_difference_as_percent_of_the_mean_size": 9.6, "mean_absolute_difference_in_changes_between_members_as_percent_of_their_mean_size": 4.5}, "PBEsol against r²SCAN+rVV10": {"on_each_member's_sign": {"agree": 2, "disagree": 0}, "on_each_pair's_order": {"agree": 0, "disagree": 0, "too_close_to_tell": 1}, "mean_difference": -0.005, "mean_absolute_difference_as_percent_of_the_mean_size": 5.9, "mean_absolute_difference_in_changes_between_members_as_percent_of_their_mean_size": 154.5}, "LDA against r²SCAN+rVV10": {"on_each_member's_sign": {"agree": 2, "disagree": 0}, "on_each_pair's_order": {"agree": 0, "disagree": 1}, "mean_difference": 0.083, "mean_absolute_difference_as_percent_of_the_mean_size": 29.0, "mean_absolute_difference_in_changes_between_members_as_percent_of_their_mean_size": 545.5}, "HSE06 against r²SCAN+rVV10": {"on_each_member's_sign": {"agree": 2, "disagree": 0}, "on_each_pair's_order": {"agree": 0, "disagree": 0, "too_close_to_tell": 1}, "mean_difference": -0.0515, "mean_absolute_difference_as_percent_of_the_mean_size": 18.0, "mean_absolute_difference_in_changes_between_members_as_percent_of_their_mean_size": 50.0}}}]}